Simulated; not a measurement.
{"formula": "Ba2ScSbO6", "space_group": "Fm-3m", "property": "Bader charges", "method": {"name": "r²SCAN, with Bader's analysis of the density", "program": "our DFT code", "known_error": "In our tests on over 100 crystals, our DFT code's and VASP's mean charges of an element differed by 0.01 e in the median, and by about 0.3 e at most, in perchlorates, where our DFT code's match a calculation with all the electrons."}, "notes": ["A Bader charge is not an oxidation state: in a salt it's usually smaller, and in an alloy it also counts how the atoms share the space.", "Our own script averages the atoms' charges, and gives any maximum of the density on a bond between two like atoms of a non-metal or metalloid to those atoms.", "The values leave out spin–orbit coupling.", "The remaining notes are on the crystal's structure and ground state.", "The gap in r²SCAN is typically 20 to 30% too narrow, by our tests."], "structure": {"cell": {"a": 8.221}, "sites": [["Ba", "8c", 0.25, 0.25, 0.25], ["Sc", "4a", 0, 0, 0], ["Sb", "4b", 0.5, 0.5, 0.5], ["O", "24e", 0.257, 0, 0]], "relaxed_in": "r²SCAN", "starting_structure": "a guess, made by putting other elements into a known structure and scaling its cell"}, "values": {"mean_charges_e": {"Ba": 1.58, "Sc": 2.11, "Sb": 3.04, "O": -1.38}, "mean_basin_volumes_Å3": {"Ba": 21.5, "Sc": 8.3, "Sb": 8.7, "O": 13.2}}, "ground_state": {"method": "r²SCAN", "program": "our DFT code", "energy_above_hull_meV_per_atom": 0, "magnetic_order": "none"}, "notes_on_the_results": {"notes": ["The remaining notes are on the crystal's structure and ground state.", "The crystal's relaxation began in space group P2_1/c with 20 atoms in the primitive cell, and ended within 0.03 Å of the higher symmetry of space group Fm-3m."]}, "run_times": {"this_property": ["Our DFT code, r²SCAN single point with Bader charges (10 atoms, 7×7×7 k-mesh): 8 s on 4 vCPUs (AMD EPYC)."]}}